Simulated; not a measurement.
{"subject": "Segregation of Ga to the Σ5 (310)[001] symmetric tilt boundary of Al (fcc)", "series": ["Guests at the Σ5 (310)[001] symmetric tilt boundary of Al (fcc), in which the guest changes", "Ga at the grain boundaries of Al (fcc), in which the boundary changes", "Ga at the Σ5 (310)[001] symmetric tilt boundary of fcc metals, in which the host changes"], "method": "Plane-wave PAW r²SCAN, at a cutoff of 360 eV, with no spin–orbit coupling, zero-point energy or entropy. The periodic cell has 176 sites and one guest for every 1.01 nm² of the boundary, 10.2 Å from its images. Its size is fixed, and its second boundary, whose atoms are held, is 14.3 Å away. The learned potential PET-MAD proposed forms at the boundary from 22 starts. r²SCAN relaxed 7 of those forms, mostly the likeliest to be lowest. The perfect crystal, in a cell of 256 sites, was searched likewise. The starts had the guest both on sites and in holes, and an atom that it replaces goes to the perfect crystal. A guest beside a vacancy wasn't tried, and a large one may lie lower there. Relaxations ran to 0.015 eV/Å, looser than the program's default, on 4 k-points with a Gaussian smearing of 0.25 eV. Each energy is a single point on 19 k-points, at a smearing of 0.15 eV, with a search for lower electronic states, extrapolated to no smearing. In those the program solves a few k-points and interpolates to the rest, which isn't its default, and the search's trials take a coarser mesh. The other cells' meshes are about as dense. The other methods are such single points on r²SCAN's lowest structures, scaled to their own volume of Al: PBEsol (300 eV, lengths × 1.0048) and RPBE (300 eV, lengths × 1.0177). Neighbours are an element's atoms up to 1.25 times as far as its nearest. A Bader charge is left out where the program warned that the basins are ill-defined. A segregation energy is a form's energy less that of the guest's lowest form in the perfect crystal, so a negative one means that the boundary binds it. Whether the guest would dissolve or precipitate isn't tested.", "known_errors": "In our tests on 14 cases in metals, twice the area moved the lowest segregation energy by 0.04 eV on average (6% of the mean size, and at most 0.20 eV), and the change in the work of separation by 0.05 eV on average (5% of the mean size, and at most 0.39 eV). Harder searches on other potentials found a form over 0.05 eV lower, in the bulk or at the boundary, in none of 40 random cases, and on the faces in 1 of 40.", "lab_check": "This sort missed its lab check, of segregation energies in metals. Differences between guests' enthalpies in one metal were off by 0.43 eV, or 139% of their measured size. The median of three of our higher-energy boundaries stood for a polycrystal. Ours is the lowest site's energy at 0 K, while a measurement is made hot, and averages over many sites.", "clean_boundary": {"method": "r²SCAN", "crystal": "fcc", "sigma": 5, "disorientation_deg": 36.87, "energy_J_m2": 0.631, "excess_volume_A": 0.43, "work_of_separation_J_m2": 1.7, "roomiest_hole_radius_A": 2.3, "roomiest_hole_radius_in_the_bulk_A": 2.0, "repeat_in_coincidence_cells": 1, "found_by": "A search of 11,416 trials on interatomic potentials, ranked by the learned PET-MAD, varied the grains' slide, the boundary's number of atoms and its repeat, at the crystal's composition. r²SCAN relaxed the lowest candidates, and this is the lowest of those that ended soundly, or the simplest that ties with it."}, "in_the_perfect_crystal": [{"form": "in place of Al", "r²SCAN": {"site_without_the_guest": {"neighbours": "12 Al at a mean 2.82 Å", "Voronoi_volume_A3": 15.9}, "guest_to_neighbours_A": {"Al": [2.83, 2.83, 2.83, 2.83, 2.83, 2.83, 2.83, 2.83, 2.83, 2.83, 2.83, 2.83]}, "guest_Voronoi_volume_A3": 16.1, "largest_move_of_the_host_A": 0.01}}], "at_the_boundary": [{"form": "in place of Al, 1.3 Å from the plane", "such_places_per_nm2": 7.93, "r²SCAN": {"site_without_the_guest": {"neighbours": "10 Al at a mean 2.79 Å", "Voronoi_volume_A3": 16.9}, "guest_to_neighbours_A": {"Al": [2.54, 2.69, 2.72, 2.73, 2.78, 2.83, 2.85, 2.85, 3.04, 3.05]}, "guest_Voronoi_volume_A3": 17.2, "largest_move_of_the_host_A": 0.12, "guest_Bader_charge_e": -1.19, "segregation_energy_eV": -0.26}}, {"form": "in place of Al, on the plane", "such_places_per_nm2": 3.96, "r²SCAN": {"site_without_the_guest": {"neighbours": "10 Al at a mean 2.77 Å", "Voronoi_volume_A3": 16.3}, "guest_to_neighbours_A": {"Al": [2.73, 2.74, 2.74, 2.74, 2.74, 2.75, 2.8, 2.81, 2.89, 2.89]}, "guest_Voronoi_volume_A3": 16.4, "largest_move_of_the_host_A": 0.05, "segregation_energy_eV": -0.22}}, {"form": "in place of Al, on the plane (the roomiest site)", "such_places_per_nm2": 3.96, "r²SCAN": {"site_without_the_guest": {"neighbours": "14 Al at a mean 3.08 Å", "Voronoi_volume_A3": 19.9}, "guest_to_neighbours_A": {"Al": [2.89, 2.89, 2.91, 2.91, 2.98, 2.98, 3.13, 3.13, 3.14, 3.17, 3.32, 3.32, 3.32, 3.36]}, "guest_Voronoi_volume_A3": 20.2, "largest_move_of_the_host_A": 0.06, "segregation_energy_eV": -0.18}}, {"form": "in place of Al, 1.8 Å from the plane", "such_places_per_nm2": 7.93, "r²SCAN": {"site_without_the_guest": {"neighbours": "11 Al at a mean 2.84 Å", "Voronoi_volume_A3": 17.2}, "guest_to_neighbours_A": {"Al": [2.73, 2.73, 2.79, 2.83, 2.83, 2.83, 2.83, 2.83, 2.83, 2.84, 3.38]}, "guest_Voronoi_volume_A3": 17.4, "largest_move_of_the_host_A": 0.21, "segregation_energy_eV": -0.17}}, {"form": "in place of Al, 2.4 Å from the plane", "such_places_per_nm2": 7.93, "r²SCAN": {"site_without_the_guest": {"neighbours": "12 Al at a mean 2.87 Å", "Voronoi_volume_A3": 16.6}, "guest_to_neighbours_A": {"Al": [2.68, 2.72, 2.81, 2.81, 2.83, 2.83, 2.84, 2.84, 2.86, 2.87]}, "guest_Voronoi_volume_A3": 17.0, "largest_move_of_the_host_A": 0.24, "segregation_energy_eV": -0.11}}, {"form": "in place of Al, 3.0 Å from the plane", "such_places_per_nm2": 7.93, "r²SCAN": {"site_without_the_guest": {"neighbours": "12 Al at a mean 2.85 Å", "Voronoi_volume_A3": 16.3}, "guest_to_neighbours_A": {"Al": [2.71, 2.71, 2.8, 2.81, 2.82, 2.83, 2.84, 2.85, 2.88, 2.88, 2.89]}, "guest_Voronoi_volume_A3": 16.5, "largest_move_of_the_host_A": 0.22, "segregation_energy_eV": -0.05}}, {"form": "in place of Al, 3.7 Å from the plane (the tightest site)", "such_places_per_nm2": 7.93, "r²SCAN": {"site_without_the_guest": {"neighbours": "12 Al at a mean 2.82 Å", "Voronoi_volume_A3": 15.9}, "guest_to_neighbours_A": {"Al": [2.78, 2.79, 2.79, 2.8, 2.81, 2.81, 2.82, 2.87, 2.87, 2.88, 2.88, 2.89]}, "guest_Voronoi_volume_A3": 16.1, "largest_move_of_the_host_A": 0.05, "segregation_energy_eV": -0.02}}], "lowest_form": {"segregation_energy_eV": {"r²SCAN": -0.26, "PBEsol": -0.18, "RPBE": -0.17}, "agreement": "The methods agree on the sign. In r²SCAN, PBEsol and RPBE the boundary binds the guest. They span 0.09 eV, or 35% of the largest."}, "cohesion": {"method": "The cell is parted at the weakest cut that was found for the clean boundary (others may be as weak) by 13 Å of vacuum, with a dipole correction, and relaxed. The change in the work of separation is the guest's energy on the faces less that in its lowest form at the boundary (Rice and Wang's measure), so a positive one strengthens it and a negative one embrittles it. This is ideal brittle parting, with no plasticity, and it matters only as far as the guest gathers there. r²SCAN relaxed 3 of the potential's forms on the faces.", "lab_check": "This sort passed its lab check, of the sign of a guest's effect on cohesion in metals. Most of those measurements are loose, and the size of the change is unchecked.", "with_the_guest_in_its_lowest_form_on_or_just_under_either_face": {"form": "added, 0.6 Å beyond the outermost plane of a face", "r²SCAN": {"guest_to_neighbours_A": {"Al": [2.73, 2.73, 2.75, 2.78, 2.78, 2.79]}, "largest_move_of_the_host_A": 0.12, "guest_Bader_charge_e": -0.62, "change_in_work_function_eV": 0.05, "segregation_energy_eV": -0.57}, "change_in_work_of_separation_eV_per_guest": {"r²SCAN": -0.31, "PBEsol": -0.29, "RPBE": -0.39}, "at_this_coverage": {"r²SCAN": {"J_m2": -0.05, "percent_of_the_clean_work": -2.9}}, "agreement": "The methods agree on the sign. In r²SCAN, PBEsol and RPBE it lowers the work of separation of the boundary. They span 0.10 eV, or 26% of the largest."}, "with_the_guest_left_where_that_cut_finds_it": {"form": "in place of Al, in the outermost plane of a face", "r²SCAN": {"site_without_the_guest": {"neighbours": "6 Al at a mean 2.76 Å"}, "guest_to_neighbours_A": {"Al": [2.74, 2.75, 2.75, 2.75, 2.77, 2.78]}, "largest_move_of_the_host_A": 0.06, "guest_Bader_charge_e": -0.62, "change_in_work_function_eV": 0.03, "segregation_energy_eV": -0.55}, "change_in_work_of_separation_eV_per_guest": {"r²SCAN": -0.29, "PBEsol": -0.26, "RPBE": -0.36}, "at_this_coverage": {"r²SCAN": {"J_m2": -0.05, "percent_of_the_clean_work": -2.7}}, "agreement": "The methods agree on the sign. In r²SCAN, PBEsol and RPBE it lowers the work of this parting, which isn't the easiest. They span 0.10 eV, or 28% of the largest."}}, "structure": {"about": "The lowest form at the boundary, relaxed in r²SCAN, in Å, from the guest outwards. The boundary is normal to z.", "cell": [[7.989, 6.316, 0.0], [-7.989, 6.316, 0.0], [0.0, 0.0, 28.652]], "atoms": "Ga 0.00 0.00 0.00; Al 0.00 0.03 2.54; Al 0.00 -2.46 -1.09; Al 2.00 -0.60 -1.75; Al -2.00 -0.60 -1.76; Al 0.00 1.33 -2.44; Al 0.00 2.52 1.29; Al 2.00 1.96 -0.52; Al -2.00 1.96 -0.51; Al -2.03 -1.80 1.38; Al 2.04 -1.80 1.38; Al -0.01 -1.21 -3.66; Al 3.99 0.01 0.00; Al -3.99 0.01 0.00; Al 0.00 3.85 -1.10; Al 0.00 -3.82 1.28; Al 1.99 1.97 3.08; Al -1.99 1.97 3.08; Al 0.00 -2.45 3.65; Al -4.00 0.03 2.58; Al 4.00 0.03 2.58; Al 1.99 -3.10 -3.01; Al -2.00 -3.10 -3.01; Al 1.99 0.68 -4.29; Al -2.00 0.68 -4.29; Al 1.99 -0.59 4.32; Al -2.00 -0.59 4.32; Al 3.99 -2.46 -1.09; Al -3.99 -2.47 -1.09; Al -2.00 -4.36 -0.51; Al 2.00 -4.36 -0.51; Al 2.00 3.21 -3.02; Al -2.00 3.21 -3.02; Al 3.99 1.33 -2.44; Al -3.98 2.49 1.28; Al 3.98 2.49 1.28; Al -4.00 1.33 -2.44; Al 2.00 4.56 1.33; Al -2.00 4.56 1.34; Al -0.01 1.34 5.01; Al 0.00 3.87 3.67; Al 3.99 -1.22 -3.66; Al 0.00 -4.99 -2.44; Al -4.00 -1.22 -3.66; Al -0.01 2.58 -4.93; Al 2.00 -4.35 3.09; Al -2.00 -4.35 3.09; Al 4.00 -2.46 3.67; Al -4.00 -2.46 3.67; Al 1.99 -1.84 -5.55; Al -0.01 -3.74 -4.93; Al -2.01 -1.84 -5.55; Al -0.01 0.06 -6.20; Al 5.99 -0.60 -1.76; Al -5.99 -0.60 -1.75; Al -0.01 5.10 -3.66; Al 0.00 -6.31 0.00; Al -0.01 -1.21 6.23; Al 3.99 1.34 5.01; Al -4.00 1.34 5.01; Al 1.99 -3.09 5.59; Al -2.00 -3.09 5.59; Al 1.99 3.22 5.59; Al -2.00 3.22 5.59; Al 0.00 -6.28 2.58; Al 3.99 2.58 -4.93; Al -4.00 2.58 -4.93; Al -0.01 -4.97 5.01; Al 1.99 0.69 6.86; Al -2.00 0.69 6.87; Al 3.99 0.06 -6.20; Al 1.98 1.96 -6.82; Al -2.01 1.96 -6.82; Al -4.00 0.06 -6.20; Al 5.98 0.68 -4.29; Al 1.99 4.48 -5.55; Al -6.00 0.68 -4.29; Al -2.01 4.48 -5.55; Al 5.99 -0.59 4.33; Al -6.00 -0.59 4.33; Al 3.99 -1.21 6.23; Al -4.00 -1.21 6.23; Al -0.01 -2.46 -7.46; Al -0.01 2.59 7.50; Al -0.01 5.11 6.24; Al 1.98 -4.36 -6.82; Al -2.01 -4.36 -6.82; Al 1.98 -0.56 -8.09; Al -2.01 -0.56 -8.09; Al -0.01 -3.73 7.50; Al -0.01 3.86 -7.46; Al 1.99 -1.83 8.13; Al -2.01 -1.83 8.13; Al -0.01 0.06 8.77; Al 3.98 -2.46 -7.46; Al -0.01 -6.26 -6.20; Al -4.01 -2.46 -7.46; Al -0.02 1.32 -8.74; Al 3.99 2.59 7.50; Al -4.00 2.59 7.50; Al 5.98 0.69 6.87; Al -6.00 0.69 6.87; Al 1.99 4.49 8.13; Al -2.01 4.49 8.13; Al 3.98 0.06 8.77; Al -4.01 0.06 8.77; Al 3.98 1.32 -8.74; Al -4.01 1.32 -8.74; Al 1.98 1.96 9.40; Al -2.01 1.96 9.40; Al 1.98 -3.11 -9.31; Al -2.01 -3.11 -9.31; Al 1.98 3.21 -9.31; Al -2.01 3.21 -9.31; Al -0.02 -4.99 -8.74; Al -0.02 -1.18 -10.00; Al 5.98 -0.57 -8.09; Al -6.01 -0.57 -8.09; Al -0.02 -2.45 10.03; Al 1.98 -4.36 9.40; Al -2.01 -4.36 9.40; Al -0.02 3.86 10.03; Al -0.01 -6.25 8.77; Al 3.97 -1.18 -10.00; Al -4.01 -1.18 -10.00; Al 1.98 -0.56 10.67; Al 1.98 0.69 -10.66; Al -2.01 -0.56 10.67; Al -2.02 0.69 -10.66; Al 3.98 -2.45 10.04; Al -4.01 -2.45 10.03; Al -0.02 5.14 -10.00; Al -0.02 1.33 11.31; Al -0.02 2.58 -11.24; Al -0.02 -3.74 -11.24; Al 1.98 -1.79 -11.75; Al -2.02 -1.79 -11.75; Al 3.98 1.32 11.31; Al -4.01 1.33 11.31; Al 3.97 2.58 -11.24; Al -4.02 2.57 -11.24; Al 5.97 0.69 -10.66; Al 5.98 -0.56 10.67; Al -6.01 -0.56 10.67; Al -6.01 0.69 -10.66; Al -0.02 -4.99 11.32; Al 1.98 -3.11 11.89; Al -2.01 -3.11 11.89; Al 1.98 3.21 11.89; Al -2.01 3.21 11.89; Al -0.02 -1.18 12.57; Al 1.98 4.52 -11.75; Al -2.02 4.52 -11.75; Al -0.02 -0.02 -13.04; Al 3.98 -1.18 12.57; Al -4.01 -1.18 12.57; Al 1.98 2.04 -13.04; Al -2.02 2.04 -13.04; Al 1.98 0.69 13.23; Al -2.02 0.69 13.23; Al -0.02 5.14 12.57; Al 3.97 -0.02 -13.04; Al -4.02 -0.02 -13.04; Al 1.98 -4.27 -13.04; Al -2.02 -4.27 -13.04; Al -0.02 2.58 13.82; Al -0.02 -3.74 13.82; Al 5.97 0.69 13.24; Al -6.01 0.69 13.24; Al 1.98 -1.79 -14.32; Al -2.02 -1.79 -14.32; Al 3.97 2.58 13.82; Al -4.02 2.57 13.82; Al 1.98 4.52 -14.32; Al -2.02 4.52 -14.32; Al 7.97 -0.02 -13.04"}, "run_times": ["relaxations with the learned potential PET-MAD, which propose the guest's sites, 3 runs (176 to 256 atoms): 184 to 266 s each on 16 vCPUs (AMD EPYC).", "r²SCAN relaxation, 18 runs (176 to 257 atoms): 46 to 287 s each on 8 vCPUs (AMD EPYC, Intel Xeon).", "r²SCAN single point, with a search for lower electronic states, in the DFT code (256 atoms): 18 s on one H200.", "r²SCAN single point, with a search for lower electronic states, in the DFT code (256 atoms): 93 s on 32 vCPUs (AMD EPYC).", "PBEsol stresses of the perfect crystal, for its lattice, in the DFT code (1 atoms): 4 s on 16 vCPUs (AMD EPYC).", "PBEsol single point, with a search for lower electronic states, in the DFT code (256 atoms): 57 s on 32 vCPUs (AMD EPYC).", "PBEsol single point, with a search for lower electronic states, in the DFT code (256 atoms): 17 s on one H200.", "RPBE stresses of the perfect crystal, for its lattice, in the DFT code (1 atoms): 4 s on 16 vCPUs (AMD EPYC).", "RPBE single point, with a search for lower electronic states, in the DFT code (256 atoms): 54 s on 32 vCPUs (AMD EPYC).", "RPBE single point, with a search for lower electronic states, in the DFT code (256 atoms): 19 s on one H200.", "r²SCAN single point, with a search for lower electronic states, in the DFT code, 10 runs (176 to 177 atoms): 166 to 625 s each on 16 vCPUs (AMD EPYC, AMD EPYC 9755, Intel Xeon).", "PBEsol single point, with a search for lower electronic states, in the DFT code, 5 runs (176 to 177 atoms): 135 to 252 s each on 16 vCPUs (AMD EPYC, Intel Xeon).", "RPBE single point, with a search for lower electronic states, in the DFT code, 5 runs (176 to 177 atoms): 136 to 630 s each on 16 vCPUs (AMD EPYC, Intel Xeon).", "r²SCAN single point, with a search for lower electronic states, in the DFT code (176 atoms): 31 s on one H100."]}